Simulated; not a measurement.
{"formula": "Rb2LiYAt6", "space_group": "Fm-3m", "property": "orbital make-up of the electronic states", "method": {"name": "r²SCAN+rVV10, with Löwdin's projections of the states", "program": "our DFT code", "known_error": "In our tests on 61 crystals, our DFT code and VASP agreed within 0.05 eV on a centre and 1 point on a share nine times in ten, but another choice of orbitals often changes a share by 10 to 60% of itself, and typically moves a centre by 0.1 eV, or by 0.3 for an early metal's d and 0.7 for a metal's p."}, "notes": ["Our DFT code projects the states on free atoms' orbitals, made orthogonal by Löwdin's method, and our own script averages over energy, so counts and shares are approximate.", "A shell's centre is the mean energy of the middle 80% of its filled states, over all its element's atoms, and its marks are the means around their 10% and 90% points. Its count includes its share of the bonds, so a formally empty shell has one too.", "Energies are from the valence-band top, and states are counted down to −17 eV. A shell may have gaps between its marks, so its centre is a mean and needn't be a level. Weight in a distant band can pull a mark far out, and the centre too.", "The shares of the highest filled and the lowest empty state are means over any states that are degenerate with them. Those within 0.3 eV can differ, since a flatter band nearby can outweigh that state.", "The rest of the states lies in shells that aren't named, such as most elements' outer s, or in no orbital, as between the atoms. Most metals' empty p shells aren't projected on, so their neighbours' counts and shares take in part of that weight.", "The d shell of Y is wide enough to take in part of the neighbours' states, so its weight in the filled states can be too high.", "These states are calculated without spin–orbit coupling, which would split At 6p and Rb 4p.", "The remaining notes are on the crystal's structure and ground state.", "Nearly all the compounds of At from which the hull is built are copies of like elements' compounds, so a missing competing phase is likelier than usual.", "Spin–orbit coupling, left out unless a result names it, is strong in At. In our r²SCAN tests it raised four astatides' formation energies by 0.2 eV per At atom, lowered KAtF₄'s by as much, and narrowed the astatides' gaps by up to 0.9 eV.", "The gap in r²SCAN+rVV10 is typically 20 to 30% too narrow, by our tests.", "With spin–orbit coupling a gap in r²SCAN+rVV10 is usually too narrow, so it needn't be nearer the real one than the gap without."], "structure": {"cell": {"a": 12.141}, "sites": [["Rb", "8c", 0.25, 0.25, 0.25], ["Li", "4a", 0, 0, 0], ["Y", "4b", 0.5, 0.5, 0.5], ["At", "24e", 0.2464, 0, 0]], "relaxed_in": "r²SCAN+rVV10", "starting_structure": "a guess, made by putting other elements into another crystal's structure, with its cell estimated from like compounds, by learned potentials and a fit to DFT's volumes"}, "values": {"filled_shells": {"Rb 4p": {"electrons_per_atom": 6.0, "centre_eV": -10.92, "lower_mark_eV": -10.9, "upper_mark_eV": -10.9}, "Y 4d": {"electrons_per_atom": 1.8, "centre_eV": -2.26, "lower_mark_eV": -9.6, "upper_mark_eV": -1.1}, "At 6p": {"electrons_per_atom": 5.5, "centre_eV": -1.49, "lower_mark_eV": -2.7, "upper_mark_eV": -0.4}}, "shares_within_0.3_eV_of_the_valence_band_top_percent": {"At 6p": 99, "the rest": 1}, "shares_within_0.3_eV_of_the_conduction_band_bottom_percent": {"Y 4d": 80, "At 6p": 9, "the rest": 10}, "shares_of_the_highest_filled_state_percent": {"At 6p": 100}, "shares_of_the_lowest_empty_state_percent": {"Y 4d": 82, "At 6p": 9, "the rest": 9}}, "ground_state": {"method": "r²SCAN+rVV10", "program": "our DFT code", "energy_above_hull_meV_per_atom": 42, "magnetic_order": "none"}, "notes_on_the_results": {"notes": ["The highest energy at which Rb 4p holds most of the states is −10.90 eV, and the next band begins 7.00 eV above that."]}, "run_times": {"this_property": ["Our DFT code, r²SCAN+rVV10 single point with density of states (10 atoms, 4×4×4 k-mesh, 8×8×8 k-mesh for the density of states): 29 s on 16 vCPUs (Intel Xeon)."]}}